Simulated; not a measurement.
{"reaction": "In(CH3)3 + GeH2 → In(GeH2CH3)(CH3)2", "what": "Insertion in the gas: GeH2 inserts into the In–CH3 bond.", "about": "One reaction of two uncharged molecules in the gas. The first is a precursor for atomic layer or chemical vapour deposition, a fragment of one or the product of its earlier exchanges, and the other a co-reactant, etchant, by-product or radical that it may meet. Such reactions run where doses overlap, and are only analogues of those on a surface. The reaction was listed by rule, so the same pair may react faster in another way, and its molecules may never have been made. Each is taken as a monomer, though some, such as BH3 and many of Al's, dimerise. Formulas show which atoms are joined, and no multiple bonds.", "method": {"program": "PySCF 2.15.1, in Gaussian basis sets with density fitting. Elements beyond Kr have scalar-relativistic core potentials, and lighter ones no relativity.", "search": "The learned potential OrbMol-v2 searched each molecule's shapes, conformers and spins. It sought the path from random guesses with the bonds half made, and by drawing the free molecules together, and followed each saddle down on both sides. Isomers of one complex are taken to interconvert freely.", "structures": "The lowest few forms of each molecule and the lowest path's saddles were relaxed in ωB97X-D3(BJ), in def2-TZVP with def2-SVP on C and H. So were that path's intermediates, and the reactants' complex and the deepest one where the potential binds them by over 34 kJ/mol, in one whole spin. That functional also gave the harmonic vibrations (by finite differences), the dipoles, the Mayer bond orders and the Hirshfeld charges, whose free atoms are spherical, spin-restricted Hartree–Fock ones.", "energies": "Single points on those structures in def2-TZVPD, with no counterpoise correction. ωB97M-V is the main method, and each molecule has the spin that is lowest in it. Open shells are unrestricted, and so is a singlet saddle, pair's complex or molecule with a partly filled d shell, where ωB97X-D3(BJ) finds that lower. Those states were tested for stability only in that functional, from which the others start. The d⁰ molecules of Cr, Ru and Os were tested too, unless a doubt says otherwise, but are taken as open shells only where all four functionals prefer that by 8 kJ/mol or more, since exact exchange favours it. Other singlet molecules are restricted and untested. r²SCAN has no exact exchange, and usually puts barriers too low. Spin–orbit coupling is left out, but for the levels of free O, OH and halogen atoms, which are from separate first-order PBE0 runs in our DFT code.", "CCSD(T)": "On restricted Hartree–Fock orbitals with a frozen core, in def2-TZVPP, plus MP2's change on going to def2-QZVPP. It isn't extrapolated to a complete basis. Transition metals' outer s and p shells, and the d shells of Ga to Br and In to I, are correlated in these valence bases with no counterpoise correction, which overbinds their saddles and complexes (by up to 26 kJ/mol, or 39%, in a few tests in MP2).", "thermal_terms": "Ideal gases at 1 bar, of rigid rotors with unscaled harmonic vibrations, each in one conformer. The entropy of modes under about 100 cm⁻¹ is damped by Grimme's formula. All the methods share these terms.", "rates": "Transition-state theory from the free reactants over each saddle, with Eckart's tunnelling. That is in series with their meeting, as hard spheres 5 Å across, and with the products' parting, by detailed balance with such a meeting (or for a single product, with its falling apart at kT/h). They're forward rates, in the limit of high pressure, with any complex in a steady state. An error of 10 kJ/mol changes one eightfold at 300 °C. The shared entropies' error can be tenfold too, and isn't in the spread."}, "known_errors": ["Against measurements on small molecules, ωB97M-V missed three of our five marks. Its reaction enthalpies are off by 7 kJ/mol on average (8%) in 27 cases with no transition metal, which passed, and by 20 (24%) in 14 with one, which missed. Its 16 rates of abstraction are off threefold on average, which passed. Its 12 other rates are off twentyfold, and their changes between like cases by 106%, which missed. The worst are its only two of transition metals: Ti(NMe2)4 with NH3 is ten million times too slow, for no known reason, and Fe(CO)4 with H2, which changes spin, 20,000 times too fast. Its 20 activation energies are off by 7 kJ/mol (42%), which missed. In that order CCSD(T), which lacks that Ti case, is off by 6%, 16%, elevenfold, eightfold and 21%. Four more cases have no calculated rate. Nearly all the rates are of silanes and germanes, and none is of Mo, W, Ru, Rh or Ir, nor of an exchange between centres, a silylation, an addition to an oxo or a transfer of O.", "In 47 random cases with a rate, most of them small, a separate search from other random starts gave one over ten times higher in 1 (2%), by 300,000 times, and over ten times lower in 2.", "DFT refines only the potential's lowest saddle for a stage, unless that fails. "], "molecules": {"In(CH3)3": {"spin": "singlet", "reacting_bonds": ["In–C 2.15 Å, order 1.03"], "charges_e": ["In +0.60"], "dipole_D": 0.01, "symmetry_number": 6}, "GeH2": {"spin": "singlet", "dipole_D": 0.05, "symmetry_number": 2}, "In(GeH2CH3)(CH3)2": {"spin": "singlet", "reacting_bonds": ["In–Ge 2.57 Å, order 0.92", "Ge–C 1.96 Å, order 1.06"], "charges_e": ["In +0.50", "Ge +0.11"], "dipole_D": 0.91, "symmetry_number": 1}}, "the_parted_bond_in_the_product": "In–C 3.81 Å, order 0.00", "reaction_enthalpy_at_298_K_kJ_mol": {"ωB97M-V": -202.4, "PW6B95-D3(BJ)": -207.9, "PBE0-D3(BJ)": -223.8, "r²SCAN-D4": -227.0, "CCSD(T)": -214.8, "range": "24.6 kJ/mol, 11% of their mean size", "signs": "agree"}, "of_which_zero_point_kJ_mol": 16.7, "reaction_entropy_at_298_K_J_mol_K": -145.9, "ωB97M-V_reaction_free_energy_at_1_bar_kJ_mol": {"100 °C": -147.6, "200 °C": -132.5, "300 °C": -117.4, "400 °C": -102.4}, "paths": [{"whole_spin": "singlet", "tries": 64, "path": "The lowest found. A lower one may exist.", "stages": [{"no_barrier": "On the potential the free reactants can fall together into the product with no barrier. ωB97X-D3(BJ) single points at 21 places on that approach, from +2 to -247 kJ/mol over those molecules in their lowest spins, show none over 4 kJ/mol, though one between two of them wouldn't show, and that functional and basis tend to bind more than ωB97M-V does."}]}], "rates": {"no_saddle": "The methods enter only by the reaction's free energy, so their agreement says nothing of the rate's error.", "°C": [100, 200, 300, 400], "log10_rate_constant_cm3_per_molecule_and_s": {"hard spheres": [-9.5, -9.5, -9.4, -9.4]}, "ωB97M-V_log10_chance_per_collision": [0.0, 0.0, 0.0, 0.0], "ωB97M-V_limited_at_300_°C_by": "the reactants' meeting, so this is only a ceiling, and the need to line up can make the real rate far lower"}, "doubts": ["A single product has to lose its energy in collisions, so at a reactor's low pressure the rate can be far lower, or the product may fall apart in another way."], "run_times": ["search over shapes, conformers and spins, with the learned potential OrbMol-v2, 3 runs (3 to 16 atoms): 9 to 31 s each on 4 vCPUs (AMD EPYC, Intel Xeon).", "ωB97X-D3(BJ) relaxations and vibrations, and single points in four functionals, in PySCF, 2 runs (3 to 13 atoms): 19 to 356 s each on 4 vCPUs (AMD EPYC).", "ωB97X-D3(BJ) relaxations and vibrations, and single points in four functionals, in PySCF (16 atoms): 612 s on 8 vCPUs (AMD EPYC).", "search for a reaction's path, with the learned potential OrbMol-v2 (16 atoms): 325 s on 16 vCPUs (AMD EPYC).", "ωB97X-D3(BJ) single points along a path, in PySCF (16 atoms): 166 s on 8 vCPUs (AMD EPYC).", "CCSD(T) in a triple-zeta basis, and MP2 in that and a quadruple-zeta one, in PySCF (13 atoms): 517 s on 8 vCPUs (AMD EPYC).", "CCSD(T) in a triple-zeta basis, and MP2 in that and a quadruple-zeta one, in PySCF (3 atoms): 7 s on 4 vCPUs (AMD EPYC).", "CCSD(T) in a triple-zeta basis, and MP2 in that and a quadruple-zeta one, in PySCF (16 atoms): 2,299 s on 16 vCPUs (AMD EPYC)."]}